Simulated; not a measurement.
{"material": "C2/m TiO(20-1) on I-42d MgSiAs₂(001)", "family": "metals on semiconductors and insulators", "design": {"substrate": "MgSiAs2", "film": "TiO", "fit": 1}, "method": "One abrupt interface between two stoichiometric slabs in vacuum, at 0 K, with the film strained to the substrate. Indices are on the axes of each space group's standard setting. Each crystal was relaxed beforehand in r²SCAN+rVV10 in VASP. The learned potential PET-MAD ranked its faces and endings, and with D3 chose the arrangement, and but for magnetic metals and some other magnets set the film's thinning and inner displacements and each slab's far face, which DFT holds as they are. r²SCAN+rVV10 in our DFT code (PAW, 480 eV, dipole correction) relaxed up to 6 Å on each side of the interface, and the same atoms of each slab alone, for up to three pairs of endings. The values are those of the pair with the highest work of separation less the cost of its two cuts, which is the potential's less what the bare slabs gain in DFT. Band edges are those of the unstrained bulk crystals in HSE06, plus any spin–orbit shift from r²SCAN in VASP, lined up by the atoms' potentials in each slab's middle, and followed to the interface along any field there.", "check_against_measurements": {"summary": "The barriers were compared with published measurements on 249 pairs, whatever face was measured and with a pair's two barriers related by its measured gap, and were 0.45 eV off for electrons and 0.53 for holes (root mean square), with the largest misses on wide gaps. Their differences between two substrates under one metal beat predicting none, though for electrons only narrowly without the gaps of over 5 eV, but those between two metals on one substrate didn't: they were 0.44 eV off against 0.38, though 70% of those measured at 0.2 eV or more had the right sign. The works were compared with those of 62 pairs, mostly from liquid drops on ceramics or glass and then raised by 28% (the median by which the solid metals' calculated surface energies exceed their liquids' measured surface tensions), and were 0.76 J/m² too high on average, most of all on nitrides, SiC and diamond, and their differences were worse than predicting none (1.04 against 0.54 J/m²). The dipole is unchecked. Where two metals' barriers were calculated to differ by 0.65 eV or more, the measured difference was typically a third of that, so a ranking of metals is the calculation's, and may not hold in real contacts. The 25 electron barriers that were calculated at 0.6 eV or less, with 1.5 eV or more for holes, were 0.5 eV too low on average. About a fifth of the library was added after this comparison: most of its magnets, ordered alloys and semimetals, every crystal of over 24 atoms, and those with Pr, Nd or a noble gas. Eleven electron barriers with those metals, seven of them Cr's, were then 0.77 eV off, or 0.43 without Cr on BN, which was 2.2 eV too low. Three more were stopped unfinished.", "properties": {"electron barrier": {"bar": "missed, with an error in a change of substrate of 0.63 eV, against a bar of 0.40 and 1.31 for predicting no change", "least_change_taken_as_resolved": "0.65 eV"}, "hole barrier": {"bar": "missed, with an error in a change of substrate of 0.80 eV, against a bar of 0.40 and 1.71 for predicting no change", "least_change_taken_as_resolved": "0.8 eV"}}, "failed": {"a barrier's change between two metals on one substrate": "an error of 0.44 eV, against a bar of 0.40 and 0.38 for predicting no change", "work of separation": "an error in a change of 1.04 J/m², against a bar of 0.45 and 0.54 for predicting no change"}}, "known_limit": "Against measurements of liquid metals on crystals with a gap, this method's works of separation did worse than predicting no change. They are those of ideal, clean faces, and can be many times the measured ones, above all on diamond, SiC and nitrides. Our DFT code often warns that a k-mesh, which is shifted off Γ, lacks the crystal's symmetry. For 107 bulk crystals with that warning, the HSE06 gaps were within 0.1 eV of VASP's. Its effect on the slabs is untested.", "warnings": ["Nothing tests how far the two crystals would react in time, or whether this interface could be grown. Other faces, endings or oxygen contents can give very different values."], "caution": "Some of these results are doubtful; see the notes after them.", "substrate": {"formula": "MgSiAs2", "space_group": "I-42d", "lattice_lengths_A": [5.901, 5.901, 10.67], "face": "(001)", "cells_in_the_ending": 1, "outer_planes_before_relaxing": "As, MgSi at 1.3 Å, As₂ at 2.7 Å (the cut goes through a plane of As₂, and leaves it partly filled, with As)", "on_the_relaxed_bare_face": "each element's outermost atom lies at a depth of 0.0 Å for As, 1.3 Å for Mg and 1.6 Å for Si", "hse06_gap_eV": 1.76, "r2scan_rvv10_gap_without_spin_orbit_coupling_eV": 1.47, "spin_orbit_coupling_included": true, "bare_ionisation_energy_eV": 5.83, "bare_electron_affinity_eV": 4.07}, "film": {"formula": "TiO", "space_group": "C2/m", "lattice_lengths_A": [9.291, 4.128, 5.825], "face": "(20-1)", "cells_in_the_ending": 1, "outer_planes_before_relaxing": "Ti₃O₂, TiO₃ at 2.1 Å, Ti at 2.3 Å", "on_the_relaxed_bare_face": "each element's outermost atom lies at a depth of 0.0 Å for O and 0.4 Å for Ti", "note": "The lattice lengths are the unstrained crystal's, and the bare levels the strained film's.", "bare_work_function_eV": 2.81}, "fit": "4 cells of TiO(20-1) on 3 of MgSiAs₂(001), with [010] along [110], in 104.5 Å² and 228 atoms; the film is strained by +1.1% and −0.2% in the plane and −0.1% along its normal", "values": {"electron_barrier_eV": 1.06, "hole_barrier_eV": 0.7, "work_of_separation_J_per_m2": 1.84, "shortest_distance_across_A": 2.23, "interface_dipole_eV": -2.32}, "standard_errors": {}, "definitions": {"electron_barrier_eV": "The substrate's conduction edge less the Fermi level.", "hole_barrier_eV": "The Fermi level less the substrate's valence edge.", "work_of_separation_J_per_m2": "The energy to part the interface into two relaxed slabs, with the film still strained.", "shortest_distance_across_A": "The shortest distance between an atom of the substrate and one of the film.", "interface_dipole_eV": "How far joining raises the film's levels against the substrate's, from where a common vacuum level puts them."}, "search": ["the learned potential PET-MAD, with D3's dispersion, relaxed 64 placings of 2 pairs of endings, and has a work of separation of 2.00 J/m² for this one", "MgSiAs₂ ends, before relaxing and in one cell of its face, in As, MgSi at 1.3 Å, As₂ at 2.7 Å (the cut goes through a plane of As₂, and leaves it partly filled, with As)", "TiO ends, before relaxing and in one cell of its face, in Ti₃O₂, TiO₃ at 2.1 Å, Ti at 2.3 Å"], "other_endings": ["in the same DFT with TiO ending in TiO₃, Ti at 0.3 Å, Ti₃O₂ at 2.2 Å, which ranks 0.92 J/m² behind: electron barrier 1.07 eV, hole barrier 0.69 eV, dipole −2.59 eV and work of separation 0.89 J/m², with a bare work function of 2.55 eV for TiO and O–Mg nearest across (its joined cell's furthest atom, of As, moved 2.61 Å; less sure, for a rearranged joined cell)"], "bonding": "shortest distance across 2.23 Å (O–Mg, the film's atom first); contacts within 1.17 times their covalent radii and 0.7 Å of both atoms' shortest: O–Mg 1.9 per nm² at 2.23–2.35 Å, Ti–As 10.5 per nm² at 2.45–2.95 Å, Ti–Si 2.9 per nm² at 2.68–3.07 Å, Ti–Mg 1.9 per nm² at 3.13–3.33 Å", "structure": {"cell_A": [[5.901, 5.901, 0.0], [-11.802, 5.901, 0.0], [0.0, 0.0, 50.4]], "symbols": "As Mg Si As As Mg Si As As Mg Si As As Mg Si As As Mg Si As As Mg Si As As Mg Si As As Mg Si As As Mg Si As As Mg Si As As Mg Si As As Mg Si As As Mg Si As As Mg Si As As Mg Si As As Mg Si As As Mg Si As As Mg Si As As Mg Si As As Mg Si As As Mg Si As As Mg Si As As Mg Si As As Mg Si As As Mg Si As As Mg Si As As Mg Si As Ti O O O Ti O Ti Ti Ti O Ti O O O Ti O Ti Ti Ti O Ti O O O Ti O Ti Ti Ti O Ti O O O Ti O Ti Ti Ti O Ti O O O Ti O Ti Ti Ti O Ti O O O Ti O Ti Ti Ti O Ti O O O Ti O Ti Ti Ti O Ti O O O Ti O Ti Ti Ti O Ti O O O Ti O Ti Ti Ti O Ti O O O Ti O Ti Ti Ti O Ti O O O Ti O Ti Ti Ti O Ti O O O Ti O Ti Ti Ti O", "substrate_atoms": 108, "positions_from_the_learned_potential_A": [[-4.75, 9.58, 7.39], [-5.56, 5.65, 8.81], [-3.43, 9.2, 9.09], [-4.2, 7.34, 10.25], [-7.6, 4.5, 10.15], [-5.96, 8.84, 11.5], [-2.93, 5.9, 11.62], [-1.48, 7.18, 12.94], [-4.45, 10.51, 12.88], [-2.95, 8.85, 14.24], [-5.9, 5.9, 14.24], [-7.16, 4.43, 15.57], [-4.64, 7.38, 15.57], [-2.95, 5.9, 16.91], [-5.9, 8.85, 16.91], [-4.43, 10.11, 18.24], [-1.48, 7.59, 18.24], [-5.9, 5.9, 19.57], [-2.95, 8.85, 19.57], [-4.21, 7.38, 20.91], [-7.59, 4.43, 20.91], [-5.9, 8.85, 22.24], [-2.95, 5.9, 22.24], [-1.48, 7.16, 23.57], [-4.43, 10.54, 23.57], [-2.95, 8.85, 24.91], [-5.9, 5.9, 24.91], [-7.15, 4.39, 26.24], [-4.64, 7.38, 26.26], [-2.92, 5.85, 27.55], [-5.95, 8.9, 27.52], [-4.38, 10.1, 28.79], [-1.32, 7.37, 28.94], [-5.35, 6.35, 30.25], [-3.35, 8.26, 29.85], [-2.3, 9.6, 31.38], [1.15, 3.68, 7.39], [-5.56, 11.55, 8.81], [2.47, 3.3, 9.09], [-10.1, 7.34, 10.25], [4.2, 4.5, 10.15], [-0.06, 2.93, 11.5], [-8.83, 5.9, 11.62], [-7.38, 7.18, 12.94], [1.45, 4.61, 12.88], [2.95, 2.95, 14.24], [0.0, 0.0, 14.24], [-7.16, 10.33, 15.57], [1.26, 1.48, 15.57], [-8.85, 5.9, 16.91], [0.0, 2.95, 16.91], [1.48, 4.21, 18.24], [-7.38, 7.59, 18.24], [0.0, 0.0, 19.57], [2.95, 2.95, 19.57], [-10.11, 7.38, 20.91], [4.21, 4.43, 20.91], [0.0, 2.95, 22.24], [-8.85, 5.9, 22.24], [-7.38, 7.16, 23.57], [1.48, 4.64, 23.57], [2.95, 2.95, 24.91], [0.0, 0.0, 24.91], [-7.23, 10.37, 26.22], [1.26, 1.46, 26.25], [-8.75, 5.93, 27.57], [-0.04, 3.01, 27.44], [1.49, 4.15, 28.67], [-7.27, 7.58, 28.96], [-11.54, 6.09, 30.2], [2.84, 2.84, 30.15], [3.65, 5.12, 30.64], [-4.75, 3.68, 7.39], [0.34, 5.65, 8.81], [-3.43, 3.3, 9.09], [1.7, 7.34, 10.25], [-1.7, 4.5, 10.15], [-0.06, 8.84, 11.5], [2.97, 5.9, 11.62], [-1.48, 1.27, 12.94], [-4.45, 4.61, 12.88], [-2.95, 2.95, 14.24], [0.0, 5.9, 14.24], [-1.26, 4.43, 15.57], [1.26, 7.38, 15.57], [2.95, 5.9, 16.91], [0.0, 8.85, 16.91], [-4.43, 4.21, 18.24], [-1.48, 1.69, 18.24], [0.0, 5.9, 19.57], [-2.95, 2.95, 19.57], [1.69, 7.38, 20.91], [-1.69, 4.43, 20.91], [0.0, 8.85, 22.24], [2.95, 5.9, 22.24], [-1.48, 1.26, 23.57], [-4.43, 4.64, 23.57], [-2.95, 2.95, 24.91], [0.0, 5.9, 24.91], [-1.31, 4.43, 26.13], [1.3, 7.36, 26.3], [3.07, 5.97, 27.75], [-5.88, 2.96, 27.63], [-4.36, 4.2, 29.0], [-1.32, 1.8, 28.96], [0.78, 6.23, 30.23], [-3.33, 2.35, 30.1], [0.47, 3.61, 31.7], [-5.27, 6.41, 42.9], [-3.79, 1.99, 42.99], [-3.91, 5.06, 42.97], [-6.92, 5.13, 43.01], [-2.52, 3.67, 42.86], [-5.37, 6.52, 40.94], [-3.86, 5.01, 40.93], [-3.93, 2.13, 40.94], [-6.88, 5.08, 40.93], [-5.4, 3.6, 40.85], [-2.37, 3.53, 38.98], [-3.87, 5.03, 38.86], [-6.86, 5.05, 38.86], [-3.93, 2.14, 38.86], [-5.43, 3.63, 38.74], [-2.41, 3.57, 36.86], [-6.82, 5.03, 36.85], [-3.9, 5.06, 36.82], [-3.93, 2.14, 36.8], [-5.38, 6.54, 36.8], [-5.32, 3.54, 34.83], [-6.82, 5.04, 34.82], [-3.93, 2.1, 34.76], [-3.92, 5.09, 34.79], [3.41, 6.61, 34.66], [-5.37, 3.62, 32.71], [-3.9, 2.19, 32.7], [2.14, 5.13, 32.74], [-3.92, 5.06, 32.79], [-2.47, 3.66, 32.82], [0.63, 3.46, 42.9], [-9.69, 4.94, 42.99], [1.99, 2.11, 42.97], [-1.02, 2.18, 43.01], [-8.42, 6.62, 42.86], [0.53, 3.57, 40.94], [2.05, 2.06, 40.93], [-9.83, 5.08, 40.94], [-0.98, 2.13, 40.93], [0.51, 0.65, 40.85], [-8.27, 6.48, 38.98], [2.03, 2.08, 38.86], [-0.96, 2.1, 38.86], [-9.83, 5.09, 38.86], [0.47, 0.68, 38.74], [-8.32, 6.51, 36.87], [-0.93, 2.08, 36.81], [1.98, 2.09, 36.8], [-9.84, 5.09, 36.79], [0.5, 3.58, 36.73], [0.56, 0.59, 34.71], [-0.94, 2.08, 34.67], [-9.82, 5.04, 34.76], [1.96, 2.11, 34.73], [-2.48, 9.51, 34.68], [0.49, 0.51, 32.43], [-9.8, 5.02, 32.8], [-3.91, 8.0, 32.66], [-9.7, 7.9, 32.6], [-8.29, 6.5, 32.67], [-2.32, 9.36, 42.9], [-0.84, 4.94, 42.99], [-0.96, 8.01, 42.97], [-3.97, 8.08, 43.01], [0.43, 6.62, 42.86], [-2.42, 9.47, 40.94], [-0.91, 7.96, 40.93], [-0.98, 5.08, 40.94], [-3.93, 8.03, 40.93], [-2.44, 6.55, 40.85], [0.58, 6.48, 38.98], [-0.92, 7.98, 38.86], [-3.91, 8.0, 38.86], [-0.98, 5.09, 38.86], [-2.48, 6.58, 38.74], [0.53, 6.52, 36.87], [-3.87, 7.98, 36.84], [-0.96, 8.01, 36.82], [-0.98, 5.09, 36.79], [-2.44, 9.5, 36.77], [-2.38, 6.51, 34.8], [-3.88, 7.99, 34.75], [-0.92, 5.07, 34.78], [-0.95, 8.03, 34.77], [0.47, 3.59, 34.59], [-2.42, 6.55, 32.63], [-1.08, 5.07, 32.86], [-1.22, 2.03, 32.6], [-0.9, 8.01, 32.77], [0.55, 6.58, 32.41], [3.58, 6.41, 42.9], [-6.74, 7.89, 42.99], [4.94, 5.06, 42.97], [1.93, 5.13, 43.01], [-5.47, 9.57, 42.86], [3.48, 6.52, 40.94], [5.0, 5.01, 40.93], [-6.88, 8.03, 40.94], [1.97, 5.08, 40.93], [3.46, 3.6, 40.85], [-5.32, 9.43, 38.98], [4.98, 5.03, 38.86], [2.0, 5.05, 38.86], [-6.88, 8.04, 38.86], [3.42, 3.63, 38.74], [-5.36, 9.47, 36.88], [2.02, 5.03, 36.84], [4.95, 5.07, 36.83], [-6.87, 8.02, 36.82], [3.46, 6.55, 36.77], [-8.29, 9.4, 34.97], [2.03, 5.01, 34.77], [-6.83, 8.0, 34.79], [4.91, 5.07, 34.81], [-5.4, 6.61, 34.7], [-8.28, 9.36, 32.96], [-6.81, 7.92, 32.8], [-6.83, 5.12, 32.85], [-6.79, 10.76, 32.81], [-5.37, 9.41, 32.59]], "relaxed_positions_A": [[-4.75, 9.58, 7.39], [-5.56, 5.65, 8.81], [-3.43, 9.2, 9.09], [-4.2, 7.34, 10.25], [-7.6, 4.5, 10.15], [-5.96, 8.84, 11.5], [-2.93, 5.9, 11.62], [-1.48, 7.18, 12.94], [-4.45, 10.51, 12.88], [-2.95, 8.85, 14.24], [-5.9, 5.9, 14.24], [-7.16, 4.43, 15.57], [-4.64, 7.38, 15.57], [-2.95, 5.9, 16.91], [-5.9, 8.85, 16.91], [-4.43, 10.11, 18.24], [-1.48, 7.59, 18.24], [-5.9, 5.9, 19.57], [-2.95, 8.85, 19.57], [-4.21, 7.38, 20.91], [-7.59, 4.43, 20.91], [-5.9, 8.85, 22.24], [-2.95, 5.9, 22.24], [-1.48, 7.16, 23.57], [-4.43, 10.54, 23.57], [-2.95, 8.85, 24.91], [-5.9, 5.9, 24.91], [-7.14, 4.4, 26.27], [-4.62, 7.36, 26.27], [-2.93, 5.81, 27.59], [-5.95, 8.88, 27.51], [-4.4, 10.09, 28.79], [-1.33, 7.37, 28.95], [-5.37, 6.36, 30.29], [-3.37, 8.24, 29.84], [-2.36, 9.62, 31.41], [1.15, 3.68, 7.39], [-5.56, 11.55, 8.81], [2.47, 3.3, 9.09], [-10.1, 7.34, 10.25], [4.2, 4.5, 10.15], [-0.06, 2.93, 11.5], [-8.83, 5.9, 11.62], [-7.38, 7.18, 12.94], [1.45, 4.61, 12.88], [2.95, 2.95, 14.24], [0.0, 0.0, 14.24], [-7.16, 10.33, 15.57], [1.26, 1.48, 15.57], [-8.85, 5.9, 16.91], [0.0, 2.95, 16.91], [1.48, 4.21, 18.24], [-7.38, 7.59, 18.24], [0.0, 0.0, 19.57], [2.95, 2.95, 19.57], [-10.11, 7.38, 20.91], [4.21, 4.43, 20.91], [0.0, 2.95, 22.24], [-8.85, 5.9, 22.24], [-7.38, 7.16, 23.57], [1.48, 4.64, 23.57], [2.95, 2.95, 24.91], [0.0, 0.0, 24.91], [-7.2, 10.32, 26.18], [1.27, 1.46, 26.25], [-8.76, 5.93, 27.58], [-0.04, 2.99, 27.45], [1.48, 4.17, 28.7], [-7.29, 7.59, 29.0], [-11.65, 5.99, 30.19], [2.87, 2.92, 30.19], [3.6, 5.17, 30.77], [-4.75, 3.68, 7.39], [0.34, 5.65, 8.81], [-3.43, 3.3, 9.09], [1.7, 7.34, 10.25], [-1.7, 4.5, 10.15], [-0.06, 8.84, 11.5], [2.97, 5.9, 11.62], [-1.48, 1.27, 12.94], [-4.45, 4.61, 12.88], [-2.95, 2.95, 14.24], [0.0, 5.9, 14.24], [-1.26, 4.43, 15.57], [1.26, 7.38, 15.57], [2.95, 5.9, 16.91], [0.0, 8.85, 16.91], [-4.43, 4.21, 18.24], [-1.48, 1.69, 18.24], [0.0, 5.9, 19.57], [-2.95, 2.95, 19.57], [1.69, 7.38, 20.91], [-1.69, 4.43, 20.91], [0.0, 8.85, 22.24], [2.95, 5.9, 22.24], [-1.48, 1.26, 23.57], [-4.43, 4.64, 23.57], [-2.95, 2.95, 24.91], [0.0, 5.9, 24.91], [-1.3, 4.43, 26.14], [1.28, 7.4, 26.29], [3.01, 5.92, 27.59], [-5.86, 2.98, 27.7], [-4.3, 4.18, 29.13], [-1.35, 1.66, 28.82], [0.76, 6.24, 30.28], [-3.23, 2.28, 30.17], [0.43, 3.68, 31.63], [-5.25, 6.39, 42.99], [-3.77, 1.97, 43.08], [-3.89, 5.04, 43.06], [-6.9, 5.1, 43.1], [-2.5, 3.65, 42.95], [-5.35, 6.5, 41.03], [-3.83, 4.99, 41.02], [-3.91, 2.11, 41.03], [-6.86, 5.06, 41.01], [-5.37, 3.58, 40.94], [-2.35, 3.51, 39.07], [-3.85, 5.01, 38.94], [-6.84, 5.03, 38.94], [-3.9, 2.11, 38.95], [-5.41, 3.61, 38.83], [-2.4, 3.56, 36.96], [-6.81, 5.01, 36.96], [-3.88, 5.04, 36.91], [-3.94, 2.14, 36.9], [-5.37, 6.53, 36.87], [-5.31, 3.52, 34.95], [-6.8, 5.03, 34.94], [-3.94, 2.12, 34.84], [-3.97, 5.14, 34.88], [3.36, 6.64, 34.71], [-5.37, 3.63, 32.83], [-3.87, 2.15, 32.77], [2.04, 5.13, 32.88], [-4.04, 5.18, 32.87], [-2.52, 3.76, 32.9], [0.65, 3.44, 42.99], [-9.67, 4.92, 43.08], [2.01, 2.09, 43.06], [-1.0, 2.15, 43.1], [-8.4, 6.6, 42.95], [0.55, 3.55, 41.03], [2.07, 2.04, 41.02], [-9.81, 5.06, 41.03], [-0.96, 2.11, 41.01], [0.53, 0.63, 40.94], [-8.25, 6.46, 39.07], [2.05, 2.06, 38.94], [-0.93, 2.08, 38.94], [-9.81, 5.06, 38.95], [0.49, 0.66, 38.83], [-8.31, 6.5, 36.97], [-0.92, 2.06, 36.91], [1.98, 2.07, 36.89], [-9.85, 5.1, 36.9], [0.5, 3.57, 36.76], [0.56, 0.57, 34.74], [-0.93, 2.08, 34.82], [-9.83, 5.07, 34.86], [1.93, 2.15, 34.83], [-2.5, 9.56, 34.71], [0.47, 0.56, 32.46], [-9.81, 5.06, 32.89], [-3.9, 8.09, 32.86], [-9.76, 7.99, 32.68], [-8.3, 6.54, 32.75], [-2.3, 9.34, 42.99], [-0.82, 4.92, 43.08], [-0.94, 7.99, 43.06], [-3.95, 8.05, 43.1], [0.45, 6.6, 42.95], [-2.4, 9.45, 41.03], [-0.88, 7.94, 41.02], [-0.96, 5.06, 41.03], [-3.91, 8.01, 41.01], [-2.42, 6.53, 40.94], [0.6, 6.46, 39.07], [-0.9, 7.96, 38.94], [-3.88, 7.98, 38.94], [-0.95, 5.06, 38.95], [-2.46, 6.56, 38.83], [0.54, 6.52, 36.97], [-3.85, 7.96, 36.95], [-0.94, 8.01, 36.91], [-0.99, 5.1, 36.89], [-2.44, 9.5, 36.83], [-2.37, 6.5, 34.93], [-3.87, 7.99, 34.89], [-0.93, 5.09, 34.87], [-0.99, 8.07, 34.88], [0.46, 3.63, 34.59], [-2.47, 6.58, 32.76], [-1.08, 5.09, 32.95], [-1.15, 2.17, 32.8], [-0.97, 8.08, 32.88], [0.52, 6.64, 32.46], [3.6, 6.39, 42.99], [-6.72, 7.87, 43.08], [4.96, 5.04, 43.06], [1.95, 5.1, 43.1], [-5.45, 9.55, 42.95], [3.5, 6.5, 41.03], [5.02, 4.99, 41.02], [-6.86, 8.01, 41.03], [1.99, 5.06, 41.01], [3.48, 3.58, 40.94], [-5.3, 9.41, 39.07], [5.0, 5.01, 38.94], [2.02, 5.03, 38.94], [-6.86, 8.02, 38.95], [3.44, 3.61, 38.83], [-5.34, 9.47, 36.97], [2.03, 5.01, 36.94], [4.97, 5.07, 36.92], [-6.86, 8.02, 36.92], [3.47, 6.54, 36.84], [-8.28, 9.39, 35.11], [2.05, 5.0, 34.88], [-6.85, 8.02, 34.89], [4.88, 5.11, 34.91], [-5.44, 6.64, 34.76], [-8.27, 9.37, 33.1], [-6.79, 7.89, 32.89], [-6.9, 5.11, 32.95], [-6.84, 10.85, 32.9], [-5.41, 9.43, 32.65]], "largest_force_eV_per_A": 0.061}, "notes_on_the_results": {"warnings": ["MgSiAs₂'s bare levels, and so the dipole, are those of its partly filled plane, and may be far from a real surface's. So may the line-up, where the crystals hardly bond.", "The joined cell has rearranged, moving an atom of As in MgSiAs₂ by 2.2 Å, and another search could end elsewhere.", "The crystals have begun to react or mix, and the values include that. These atoms have lost at least half of their shortest bonds to their own crystal, and are bonded to the other: 1 As of MgSiAs₂ (from Mg to Ti)."]}, "run_times": ["structure search with the learned potential PET-MAD and D3 (228 atoms): 480 s on 16 vCPUs (Intel Xeon).", "r²SCAN+rVV10 potentials and edges of a bulk crystal in our DFT code (8 atoms): 14 s on 16 vCPUs (Intel Xeon).", "HSE06 band edges of a bulk crystal in our DFT code (8 atoms): 16 s on 16 vCPUs (AMD EPYC).", "r²SCAN+rVV10 relaxation of a slab in our DFT code, 5 runs (108 to 228 atoms): 116 to 2,479 s each on 16 vCPUs (AMD EPYC, Intel Xeon).", "r²SCAN+rVV10 single point of a slab in our DFT code, 2 runs (228 atoms): 499 to 690 s each on 60 vCPUs (Intel Xeon).", "r²SCAN+rVV10 single point of a slab in our DFT code, 3 runs (108 to 120 atoms): 127 to 246 s each on 16 vCPUs (Intel Xeon)."]}